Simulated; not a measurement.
{"material": "P-3m1 CaCd₂Sb₂(0001) on Fm-3m ZrO₂(111)", "family": "junctions of semiconductors and insulators", "design": {"substrate": "ZrO2 Fm-3m", "film": "CaCd2Sb2", "fit": 1}, "method": "One abrupt interface between two stoichiometric slabs in vacuum, at 0 K, with the film strained to the substrate. Indices are on the axes of each space group's standard setting. Each crystal was relaxed beforehand in r²SCAN+rVV10 in VASP. The learned potential PET-MAD ranked its faces and endings, and with D3 chose the arrangement, and but for magnetic metals and some other magnets set the film's thinning and inner displacements and each slab's far face, which DFT holds as they are. r²SCAN+rVV10 in our DFT code (PAW, 480 eV, dipole correction) relaxed up to 6 Å on each side of the interface, and the same atoms of each slab alone, for up to three pairs of endings. The values are those of the pair with the highest work of separation less the cost of its two cuts, which is the potential's less what the bare slabs gain in DFT. Band edges are those of the unstrained bulk crystals in HSE06, plus any spin–orbit shift from r²SCAN in VASP, lined up by the atoms' potentials in each slab's middle, and followed to the interface along any field there.", "check_against_measurements": {"summary": "The valence offsets were compared with published measurements on 103 pairs, whatever face was measured, and the conduction offsets on 40, many of them derived from measured gaps. They were 0.91 and 0.93 eV off (root mean square). Half of the valence offsets were within 0.38 eV, but 19 missed by over 1 eV, and the worst by 3.9 eV. Sorted afterwards, those with a face that is said to be made neutral by a partly filled plane, or with a warning of a field, did no better than predicting no change, and those with a gap of over 6 eV were about 1.2 eV off. The work and the dipole are unchecked. About a fifth of the library was added after this comparison: most of its magnets, ordered alloys and semimetals, every crystal of over 24 atoms, and those with Pr, Nd or a noble gas.", "properties": {"valence offset": {"bar": "missed, with a mean error in a change of 0.92 eV, against a bar of 0.35 and 1.76 for predicting no change", "least_change_taken_as_resolved": "0.95 eV"}, "conduction offset": {"bar": "missed, with a mean error in a change of 0.70 eV, against a bar of 0.35 and 1.42 for predicting no change", "least_change_taken_as_resolved": "0.95 eV"}}}, "known_limit": "Our DFT code often warns that a k-mesh, which is shifted off Γ, lacks the crystal's symmetry. For 107 bulk crystals with that warning, the HSE06 gaps were within 0.1 eV of VASP's. Its effect on the slabs is untested.", "warnings": ["Nothing tests how far the two crystals would react in time, or whether this interface could be grown. Other faces, endings or oxygen contents can give very different values."], "substrate": {"formula": "ZrO2", "space_group": "Fm-3m", "lattice_lengths_A": [5.081, 5.081, 5.081], "face": "(111)", "cells_in_the_ending": 1, "outer_planes_before_relaxing": "O, Zr at 0.7 Å, O at 1.5 Å, O at 2.9 Å", "on_the_relaxed_bare_face": "each element's outermost atom lies at a depth of 0.0 Å for O and 0.8 Å for Zr", "hse06_gap_eV": 5.0, "r2scan_rvv10_gap_without_spin_orbit_coupling_eV": 3.89, "spin_orbit_coupling_included": true, "bare_ionisation_energy_eV": 7.88, "bare_electron_affinity_eV": 2.89}, "film": {"formula": "CaCd2Sb2", "space_group": "P-3m1", "lattice_lengths_A": [4.666, 4.666, 7.579], "face": "(0001)", "cells_in_the_ending": 1, "outer_planes_before_relaxing": "Cd, Sb at 1.0 Å, Ca at 2.8 Å", "on_the_relaxed_bare_face": "each element's outermost atom lies at a depth of 0.0 Å for Cd, 0.5 Å for Sb and 2.4 Å for Ca", "note": "The lattice lengths are the unstrained crystal's, and the bare levels the strained film's.", "hse06_gap_eV": 0.58, "r2scan_rvv10_gap_without_spin_orbit_coupling_eV": 0.54, "spin_orbit_coupling_included": true, "bare_ionisation_energy_eV": 4.16, "bare_electron_affinity_eV": 3.58}, "fit": "4 cells of CaCd₂Sb₂(0001) on 7 of ZrO₂(111), with [2-1-10] along [2-31], in 78.2 Å² and 207 atoms; the film is strained by +1.9% and +1.9% in the plane and −1.2% along its normal", "values": {"valence_offset_eV": 4.3, "conduction_offset_eV": -0.12, "work_of_separation_J_per_m2": 0.45, "shortest_distance_across_A": 2.45, "interface_dipole_eV": 0.57, "alignment": "between types I and II, as the two conduction edges are nearly level"}, "standard_errors": {}, "definitions": {"valence_offset_eV": "The film's valence edge less the substrate's.", "conduction_offset_eV": "The film's conduction edge less the substrate's.", "work_of_separation_J_per_m2": "The energy to part the interface into two relaxed slabs, with the film still strained.", "shortest_distance_across_A": "The shortest distance between an atom of the substrate and one of the film.", "interface_dipole_eV": "How far joining raises the film's levels against the substrate's, from where a common vacuum level puts them."}, "search": ["the learned potential PET-MAD, with D3's dispersion, relaxed 32 placings, and has a work of separation of 0.60 J/m² for this one", "ZrO₂ ends, before relaxing and in one cell of its face, in O, Zr at 0.7 Å, O at 1.5 Å, O at 2.9 Å", "CaCd₂Sb₂ ends, before relaxing and in one cell of its face, in Cd, Sb at 1.0 Å, Ca at 2.8 Å"], "other_endings": [], "bonding": "shortest distance across 2.45 Å (Cd–O, the film's atom first); contacts within 1.17 times their covalent radii and 0.7 Å of both atoms' shortest: Cd–O 1.3 per nm² at 2.45 Å, Cd–Zr 1.3 per nm² at 3.65 Å", "structure": {"cell_A": [[-1.796, 9.334, 0.0], [-7.185, -6.223, 0.0], [0.0, 0.0, 56.0]], "symbols": "O Zr O O Zr O O Zr O O Zr O O Zr O O Zr O O Zr O O Zr O O Zr O O Zr O O Zr O O Zr O O Zr O O Zr O O Zr O O Zr O O Zr O O Zr O O Zr O O Zr O O Zr O O Zr O O Zr O O Zr O O Zr O O Zr O O Zr O O Zr O O Zr O O Zr O O Zr O O Zr O O Zr O O Zr O O Zr O O Zr O O Zr O O Zr O O Zr O O Zr O O Zr O O Zr O O Zr O O Zr O O Zr O O Zr O O Zr O O Zr O O Zr O Cd Sb Ca Sb Cd Cd Sb Ca Sb Cd Cd Sb Ca Sb Cd Cd Sb Ca Sb Cd Cd Sb Ca Sb Cd Cd Sb Ca Sb Cd Cd Sb Ca Sb Cd Cd Sb Ca Sb Cd Cd Sb Ca Sb Cd Cd Sb Ca Sb Cd Cd Sb Ca Sb Cd Cd Sb Ca Sb Cd", "substrate_atoms": 147, "positions_from_the_learned_potential_A": [[-5.39, -1.04, 7.24], [-5.39, -3.12, 8.03], [-3.59, -2.08, 8.77], [-5.39, -3.11, 10.18], [-3.6, -2.08, 10.92], [-5.39, -1.04, 11.65], [-3.59, -2.07, 13.12], [-5.39, -1.04, 13.86], [-5.39, -3.11, 14.59], [-5.39, -1.04, 16.06], [-5.39, -3.11, 16.79], [-3.59, -2.07, 17.52], [-5.39, -3.11, 18.99], [-3.59, -2.07, 19.72], [-5.39, -1.04, 20.46], [-3.61, -2.09, 21.93], [-5.39, -1.04, 22.61], [-5.39, -3.1, 23.41], [-5.36, -0.99, 24.78], [-5.4, -3.11, 25.53], [-3.84, -1.98, 26.53], [-7.18, 2.07, 7.24], [-7.19, -0.01, 8.03], [-5.39, 1.04, 8.77], [-7.18, -0.0, 10.18], [-5.39, 1.03, 10.92], [-7.18, 2.07, 11.65], [-5.39, 1.04, 13.12], [-7.19, 2.07, 13.86], [-7.19, 0.0, 14.59], [-7.19, 2.07, 16.06], [-7.19, 0.0, 16.79], [-5.39, 1.04, 17.52], [-7.19, 0.0, 18.99], [-5.39, 1.04, 19.72], [-7.19, 2.07, 20.46], [-5.38, 1.05, 21.97], [-7.21, 2.07, 22.64], [-7.19, -0.0, 23.41], [-7.27, 2.08, 24.84], [-7.18, 0.0, 25.53], [-5.44, 1.06, 26.32], [-3.59, 2.07, 7.24], [-3.59, -0.01, 8.03], [-1.79, 1.04, 8.77], [-3.59, -0.0, 10.18], [-1.8, 1.03, 10.92], [-3.59, 2.07, 11.65], [-1.8, 1.04, 13.12], [-3.59, 2.07, 13.86], [-3.59, 0.0, 14.59], [-3.59, 2.07, 16.06], [-3.59, 0.0, 16.79], [-1.8, 1.04, 17.52], [-3.59, 0.0, 18.99], [-1.8, 1.04, 19.72], [-3.59, 2.07, 20.46], [-1.8, 1.06, 21.93], [-3.58, 2.06, 22.64], [-3.54, -0.04, 23.4], [-3.55, 2.0, 24.85], [-3.68, -0.03, 25.55], [-1.62, 1.19, 26.52], [-5.39, 5.19, 7.24], [-5.39, 3.1, 8.03], [-3.59, 4.15, 8.77], [-5.39, 3.11, 10.18], [-3.6, 4.15, 10.92], [-5.39, 5.18, 11.65], [-3.59, 4.15, 13.12], [-5.39, 5.19, 13.86], [-5.39, 3.11, 14.59], [-5.39, 5.19, 16.06], [-5.39, 3.11, 16.79], [-3.59, 4.15, 17.52], [-5.39, 3.11, 18.99], [-3.59, 4.15, 19.72], [-5.39, 5.19, 20.46], [-3.6, 4.15, 21.96], [-5.39, 5.2, 22.64], [-5.38, 3.12, 23.46], [-5.34, 5.27, 24.85], [-5.39, 3.12, 25.53], [-3.58, 4.09, 26.32], [-7.18, -4.15, 7.24], [-1.8, 9.33, 8.03], [-7.18, 4.15, 8.77], [-8.98, 3.11, 10.18], [-7.19, 4.15, 10.92], [-7.18, -4.15, 11.65], [-7.19, 4.15, 13.12], [-7.19, -4.15, 13.86], [-0.0, 0.0, 14.59], [-7.19, -4.15, 16.06], [-0.0, 0.0, 16.79], [-7.19, 4.15, 17.52], [-0.0, 0.0, 18.99], [-7.19, 4.15, 19.72], [-7.19, -4.15, 20.46], [-7.18, 4.14, 21.97], [-7.19, -4.15, 22.62], [-0.06, -0.03, 23.41], [-7.18, -4.2, 24.79], [-7.17, -6.13, 25.55], [-7.14, 4.19, 26.32], [-1.79, 5.19, 7.24], [-1.8, 3.1, 8.03], [-7.18, -2.08, 8.77], [-1.8, 3.11, 10.18], [-7.19, -2.08, 10.92], [-1.8, 5.18, 11.65], [-7.19, -2.07, 13.12], [-1.8, 5.19, 13.86], [-1.8, 3.11, 14.59], [-1.8, 5.19, 16.06], [-1.8, 3.11, 16.79], [-7.19, -2.07, 17.52], [-1.8, 3.11, 18.99], [-7.19, -2.07, 19.72], [-1.8, 5.19, 20.46], [-7.18, -2.07, 21.94], [-1.8, 5.19, 22.61], [-1.79, 3.11, 23.41], [-1.84, 5.2, 24.79], [-1.8, 3.12, 25.53], [-7.18, -2.07, 26.2], [-1.79, -1.04, 7.24], [-3.59, 6.21, 8.03], [-1.79, 7.26, 8.77], [-3.59, 6.22, 10.18], [-1.8, 7.26, 10.92], [-1.8, -1.04, 11.65], [-1.8, 7.26, 13.12], [-1.8, -1.04, 13.86], [-3.59, 6.22, 14.59], [-1.8, -1.04, 16.06], [-3.59, 6.22, 16.79], [-1.8, 7.26, 17.52], [-3.59, 6.22, 18.99], [-1.8, 7.26, 19.72], [-1.8, -1.04, 20.46], [-1.78, 7.26, 21.93], [-1.8, -1.04, 22.63], [-3.58, 6.28, 23.4], [-1.8, -1.04, 25.03], [-3.51, 6.16, 25.55], [-1.74, 7.04, 26.51], [-7.19, -2.06, 48.76], [-1.8, 6.24, 48.28], [-2.7, 3.64, 46.33], [-7.19, -2.06, 44.59], [-1.8, 6.24, 43.61], [-7.19, -2.06, 41.63], [-1.8, 6.23, 40.65], [-2.7, 3.64, 38.87], [-7.19, -2.06, 37.1], [-1.8, 6.24, 36.12], [-7.19, -2.06, 34.14], [-1.81, 6.23, 33.21], [-2.64, 3.61, 31.37], [-7.19, -2.06, 29.56], [-1.71, 6.34, 28.76], [-8.09, 2.61, 48.76], [-0.9, 1.57, 48.28], [-1.8, -1.03, 46.33], [-8.09, 2.61, 44.59], [-0.9, 1.57, 43.61], [-8.09, 2.6, 41.63], [-0.9, 1.57, 40.65], [-1.8, -1.03, 38.87], [-8.09, 2.61, 37.1], [-0.9, 1.57, 36.12], [-8.09, 2.6, 34.14], [-0.9, 1.56, 33.21], [-1.8, -1.03, 31.4], [-8.15, 2.71, 29.63], [-1.04, 1.59, 28.76], [-3.6, 1.05, 48.76], [-5.39, 3.13, 48.28], [-6.29, 0.53, 46.33], [-3.59, 1.05, 44.59], [-5.39, 3.12, 43.61], [-3.6, 1.05, 41.63], [-5.39, 3.12, 40.65], [-6.29, 0.53, 38.87], [-3.59, 1.05, 37.1], [-5.39, 3.12, 36.12], [-3.6, 1.05, 34.14], [-5.4, 3.12, 33.18], [-6.35, 0.49, 31.37], [-3.66, 0.95, 29.64], [-5.4, 3.12, 29.19], [-4.5, 5.72, 48.76], [-4.5, -1.54, 48.28], [-5.39, -4.14, 46.33], [-4.49, 5.72, 44.59], [-4.49, -1.54, 43.61], [-4.5, 5.71, 41.63], [-4.5, -1.54, 40.65], [-5.39, -4.14, 38.87], [-4.49, 5.72, 37.1], [-4.49, -1.54, 36.12], [-4.5, 5.71, 34.14], [-4.5, -1.54, 33.21], [-5.4, -4.07, 31.38], [-4.38, 5.72, 29.62], [-4.45, -1.67, 28.76]], "relaxed_positions_A": [[-5.39, -1.04, 7.24], [-5.39, -3.12, 8.03], [-3.59, -2.08, 8.77], [-5.39, -3.11, 10.18], [-3.6, -2.08, 10.92], [-5.39, -1.04, 11.65], [-3.59, -2.07, 13.12], [-5.39, -1.04, 13.86], [-5.39, -3.11, 14.59], [-5.39, -1.04, 16.06], [-5.39, -3.11, 16.79], [-3.59, -2.07, 17.52], [-5.39, -3.11, 18.99], [-3.59, -2.07, 19.72], [-5.39, -1.04, 20.46], [-3.61, -2.09, 21.92], [-5.38, -1.04, 22.65], [-5.4, -3.1, 23.41], [-5.34, -0.99, 24.78], [-5.39, -3.11, 25.54], [-3.78, -2.0, 26.46], [-7.18, 2.07, 7.24], [-7.19, -0.01, 8.03], [-5.39, 1.04, 8.77], [-7.18, -0.0, 10.18], [-5.39, 1.03, 10.92], [-7.18, 2.07, 11.65], [-5.39, 1.04, 13.12], [-7.19, 2.07, 13.86], [-7.19, 0.0, 14.59], [-7.19, 2.07, 16.06], [-7.19, 0.0, 16.79], [-5.39, 1.04, 17.52], [-7.19, 0.0, 18.99], [-5.39, 1.04, 19.72], [-7.19, 2.07, 20.46], [-5.38, 1.05, 21.95], [-7.21, 2.07, 22.68], [-7.19, -0.01, 23.41], [-7.27, 2.08, 24.82], [-7.19, 0.0, 25.53], [-5.45, 1.07, 26.28], [-3.59, 2.07, 7.24], [-3.59, -0.01, 8.03], [-1.79, 1.04, 8.77], [-3.59, -0.0, 10.18], [-1.8, 1.03, 10.92], [-3.59, 2.07, 11.65], [-1.8, 1.04, 13.12], [-3.59, 2.07, 13.86], [-3.59, 0.0, 14.59], [-3.59, 2.07, 16.06], [-3.59, 0.0, 16.79], [-1.8, 1.04, 17.52], [-3.59, 0.0, 18.99], [-1.8, 1.04, 19.72], [-3.59, 2.07, 20.46], [-1.8, 1.06, 21.92], [-3.58, 2.06, 22.68], [-3.54, -0.03, 23.39], [-3.55, 2.0, 24.82], [-3.66, -0.03, 25.59], [-1.66, 1.15, 26.45], [-5.39, 5.19, 7.24], [-5.39, 3.1, 8.03], [-3.59, 4.15, 8.77], [-5.39, 3.11, 10.18], [-3.6, 4.15, 10.92], [-5.39, 5.18, 11.65], [-3.59, 4.15, 13.12], [-5.39, 5.19, 13.86], [-5.39, 3.11, 14.59], [-5.39, 5.19, 16.06], [-5.39, 3.11, 16.79], [-3.59, 4.15, 17.52], [-5.39, 3.11, 18.99], [-3.59, 4.15, 19.72], [-5.39, 5.19, 20.46], [-3.6, 4.15, 21.95], [-5.38, 5.21, 22.68], [-5.39, 3.12, 23.46], [-5.34, 5.27, 24.82], [-5.39, 3.11, 25.55], [-3.58, 4.08, 26.28], [-7.18, -4.15, 7.24], [-1.8, 9.33, 8.03], [-7.18, 4.15, 8.77], [-8.98, 3.11, 10.18], [-7.19, 4.15, 10.92], [-7.18, -4.15, 11.65], [-7.19, 4.15, 13.12], [-7.19, -4.15, 13.86], [0.0, 0.0, 14.59], [-7.19, -4.15, 16.06], [0.0, 0.0, 16.79], [-7.19, 4.15, 17.52], [0.0, 0.0, 18.99], [-7.19, 4.15, 19.72], [-7.19, -4.15, 20.46], [-7.18, 4.14, 21.95], [-7.19, -4.16, 22.65], [-0.06, -0.03, 23.4], [-7.17, -4.21, 24.78], [-7.17, -6.16, 25.6], [-7.13, 4.19, 26.28], [-1.79, 5.19, 7.24], [-1.8, 3.1, 8.03], [-7.18, -2.08, 8.77], [-1.8, 3.11, 10.18], [-7.19, -2.08, 10.92], [-1.8, 5.18, 11.65], [-7.19, -2.07, 13.12], [-1.8, 5.19, 13.86], [-1.8, 3.11, 14.59], [-1.8, 5.19, 16.06], [-1.8, 3.11, 16.79], [-7.19, -2.07, 17.52], [-1.8, 3.11, 18.99], [-7.19, -2.07, 19.72], [-1.8, 5.19, 20.46], [-7.18, -2.08, 21.92], [-1.8, 5.19, 22.65], [-1.78, 3.12, 23.41], [-1.86, 5.2, 24.78], [-1.8, 3.11, 25.53], [-7.18, -2.07, 26.16], [-1.79, -1.04, 7.24], [-3.59, 6.21, 8.03], [-1.79, 7.26, 8.77], [-3.59, 6.22, 10.18], [-1.8, 7.26, 10.92], [-1.8, -1.04, 11.65], [-1.8, 7.26, 13.12], [-1.8, -1.04, 13.86], [-3.59, 6.22, 14.59], [-1.8, -1.04, 16.06], [-3.59, 6.22, 16.79], [-1.8, 7.26, 17.52], [-3.59, 6.22, 18.99], [-1.8, 7.26, 19.72], [-1.8, -1.04, 20.46], [-1.77, 7.25, 21.92], [-1.8, -1.04, 22.68], [-3.58, 6.28, 23.39], [-1.8, -1.04, 24.97], [-3.53, 6.17, 25.59], [-1.76, 7.09, 26.45], [-7.19, -2.06, 48.75], [-1.8, 6.24, 48.27], [-2.69, 3.64, 46.32], [-7.19, -2.06, 44.58], [-1.8, 6.24, 43.6], [-7.19, -2.06, 41.62], [-1.8, 6.23, 40.64], [-2.7, 3.64, 38.86], [-7.19, -2.06, 37.09], [-1.8, 6.24, 36.11], [-7.19, -2.06, 34.13], [-1.8, 6.24, 33.16], [-2.64, 3.64, 31.38], [-7.18, -2.08, 29.47], [-1.7, 6.33, 28.8], [-8.09, 2.61, 48.75], [-0.9, 1.57, 48.27], [-1.8, -1.03, 46.32], [-8.08, 2.61, 44.58], [-0.9, 1.57, 43.6], [-8.09, 2.6, 41.62], [-0.9, 1.57, 40.64], [-1.8, -1.03, 38.86], [-8.08, 2.61, 37.09], [-0.9, 1.57, 36.11], [-8.09, 2.6, 34.13], [-0.9, 1.57, 33.16], [-1.8, -1.02, 31.38], [-8.14, 2.71, 29.49], [-1.04, 1.59, 28.8], [-3.6, 1.05, 48.75], [-5.39, 3.13, 48.27], [-6.29, 0.53, 46.32], [-3.59, 1.05, 44.58], [-5.39, 3.12, 43.6], [-3.6, 1.05, 41.62], [-5.39, 3.12, 40.64], [-6.29, 0.53, 38.86], [-3.59, 1.05, 37.09], [-5.39, 3.12, 36.11], [-3.6, 1.05, 34.13], [-5.39, 3.13, 33.13], [-6.32, 0.48, 31.39], [-3.68, 0.94, 29.5], [-5.4, 3.13, 29.2], [-4.49, 5.72, 48.75], [-4.49, -1.54, 48.27], [-5.39, -4.14, 46.32], [-4.49, 5.72, 44.58], [-4.49, -1.54, 43.6], [-4.49, 5.71, 41.62], [-4.49, -1.54, 40.64], [-5.39, -4.14, 38.86], [-4.49, 5.72, 37.09], [-4.49, -1.54, 36.11], [-4.49, 5.71, 34.13], [-4.49, -1.54, 33.16], [-5.41, -4.09, 31.39], [-4.37, 5.7, 29.5], [-4.45, -1.67, 28.8]], "largest_force_eV_per_A": 0.032}, "run_times": ["structure search with the learned potential PET-MAD and D3 (207 atoms): 450 s on 16 vCPUs (AMD EPYC).", "r²SCAN+rVV10 potentials and edges of a bulk crystal in our DFT code, 2 runs (3 to 5 atoms): 3 to 4 s each on 16 vCPUs (AMD EPYC).", "HSE06 band edges of a bulk crystal in our DFT code, 2 runs (3 to 5 atoms): 7 s each on 16 vCPUs (AMD EPYC, Intel Xeon).", "r²SCAN+rVV10 relaxation of a slab in our DFT code, 3 runs (60 to 207 atoms): 77 to 631 s each on 16 vCPUs (AMD EPYC).", "r²SCAN+rVV10 single point of a slab in our DFT code (207 atoms): 296 s on 60 vCPUs (AMD EPYC).", "r²SCAN+rVV10 single point of a slab in our DFT code, 2 runs (60 to 147 atoms): 99 to 154 s each on 16 vCPUs (AMD EPYC)."]}